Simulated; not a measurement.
{"material": "amorphous Si₆₀Ta₂₅La₁₅ oxide", "family": "silicate, aluminate and oxynitride glasses", "design": {"Al": 0, "Mg": 0, "Sr": 0, "La": 15, "Y": 0, "Sc": 0, "Ta": 25, "Ti": 0, "nitrogen": 0}, "nominal_atomic_percent": {"Si": 19.67, "Ta": 8.2, "La": 4.92, "O": 67.21}, "method": "One small cell of this glass, which a learned potential quenched from the melt. r²SCAN in the DFT code relaxed the atoms without spin, in a cell whose volume the potential had set, and HSE06 was run on the result. A gap lies between a cell's highest filled and lowest empty levels at Γ, so tail and defect states count. The formation energy is from the elements' crystals and O₂ and N₂ molecules, with no correction. The quench is many orders of magnitude faster than any real melt's, and the glass has no hydrogen or pores, so a deposited film may be denser or lighter. This composition may crystallise or unmix when it is really melted.", "check_against_measurements": "None of these values has been checked against measurements.", "atoms_in_the_cell": {"La": 3, "O": 52, "Si": 15, "Ta": 7}, "shows_crystalline_order": false, "formation_energy_ev_per_atom": -3.032, "r2scan_gap_ev": 4.415, "hse06_gap_ev": 5.548, "relaxation": {"converged": true, "steps": 11, "energy_change_ev": -0.26, "largest_force_left_ev_per_angstrom": 0.045}, "structure_from_the_learned_potential": {"cubic_cell_side_angstrom": 10.55, "positions_angstrom": {"La": [[9.502, 1.563, 9.832], [1.4, 4.851, 7.862], [7.436, 4.881, 9.932]], "O": [[1.604, 2.163, 2.263], [3.214, 7.278, 5.218], [3.699, 0.953, 1.222], [3.654, 4.978, 9.075], [3.842, 7.074, 7.789], [5.404, 6.921, 2.601], [9.923, 2.699, 6.412], [3.163, 3.458, 0.602], [7.782, 6.547, 4.582], [5.424, 0.933, 7.121], [1.467, 6.884, 3.423], [6.521, 9.41, 2.454], [7.579, 3.995, 2.947], [9.935, 8.85, 9.0], [7.474, 6.325, 1.436], [8.053, 6.909, 8.356], [8.166, 0.23, 8.703], [7.457, 1.31, 2.466], [5.454, 4.851, 4.207], [3.324, 2.483, 8.733], [8.533, 3.02, 0.747], [6.084, 9.109, 8.127], [5.742, 7.377, 5.965], [1.494, 1.227, 7.239], [0.073, 10.527, 2.621], [7.521, 8.64, 10.476], [1.082, 5.875, 5.952], [7.263, 2.418, 6.044], [5.618, 3.495, 9.983], [4.624, 8.887, 0.578], [5.995, 5.525, 7.777], [0.769, 2.888, 9.022], [5.515, 6.626, 10.077], [4.619, 2.807, 5.519], [8.388, 8.445, 6.488], [8.183, 10.061, 4.351], [9.719, 2.448, 3.071], [2.872, 4.722, 4.528], [4.04, 2.919, 2.998], [10.348, 7.93, 1.389], [5.908, 0.712, 4.489], [10.379, 8.678, 4.572], [0.303, 6.024, 9.49], [0.95, 1.405, 4.701], [8.381, 3.183, 8.457], [2.28, 9.266, 1.976], [1.591, 0.61, 9.917], [8.264, 4.828, 6.445], [9.875, 0.04, 6.305], [4.026, 9.359, 6.574], [2.059, 8.394, 10.038], [3.943, 10.369, 9.054]], "Si": [[6.979, 0.075, 3.429], [4.858, 10.128, 7.756], [4.223, 3.837, 4.314], [9.188, 9.404, 5.411], [5.812, 1.716, 5.777], [4.225, 7.778, 6.34], [1.891, 1.714, 8.757], [0.269, 1.339, 6.159], [2.113, 6.175, 4.749], [4.047, 3.518, 9.791], [3.14, 2.354, 1.803], [8.3, 2.699, 2.325], [8.408, 3.25, 6.84], [4.8, 6.134, 8.718], [0.451, 1.459, 3.148]], "Ta": [[0.348, 7.752, 10.119], [7.372, 6.533, 6.576], [7.92, 8.946, 8.657], [6.823, 5.753, 3.222], [0.767, 8.627, 2.861], [6.156, 7.987, 1.173], [3.107, 9.958, 0.221]]}}, "structure_relaxed_by_dft": {"cubic_cell_side_angstrom": 10.55, "positions_angstrom": {"La": [[9.504, 1.469, 9.703], [1.451, 4.97, 7.997], [7.492, 4.846, 10.017]], "O": [[1.621, 2.095, 2.261], [3.358, 7.146, 5.216], [3.693, 0.912, 1.142], [3.712, 4.987, 9.133], [3.903, 7.045, 7.817], [5.466, 7.021, 2.646], [9.825, 2.537, 6.491], [3.159, 3.435, 0.618], [7.794, 6.517, 4.597], [5.321, 0.953, 7.108], [1.543, 6.94, 3.48], [6.516, 9.487, 2.436], [7.694, 4.08, 2.781], [9.86, 9.06, 9.175], [7.512, 6.457, 1.441], [8.047, 6.96, 8.376], [8.122, 0.266, 8.41], [7.447, 1.375, 2.521], [5.486, 4.791, 4.056], [3.34, 2.501, 8.759], [8.618, 2.898, 0.7], [6.007, 9.141, 8.163], [5.821, 7.357, 6.045], [1.477, 1.204, 7.296], [0.16, 10.49, 2.884], [7.49, 8.789, 10.47], [1.218, 5.807, 5.982], [7.186, 2.458, 6.063], [5.636, 3.501, 10.077], [4.575, 8.868, 0.544], [6.06, 5.488, 7.823], [0.775, 2.943, 9.011], [5.584, 6.637, 10.113], [4.583, 2.868, 5.51], [8.365, 8.453, 6.511], [8.121, 10.121, 4.408], [9.746, 2.427, 3.078], [2.882, 4.689, 4.353], [4.085, 2.798, 2.969], [10.282, 7.911, 1.427], [5.846, 0.753, 4.484], [10.164, 8.47, 4.479], [0.113, 6.152, 9.442], [1.022, 1.575, 4.765], [8.326, 3.165, 8.496], [2.162, 9.245, 1.837], [1.566, 0.66, 9.943], [8.339, 4.8, 6.509], [10.033, 10.461, 6.18], [4.031, 9.31, 6.514], [1.995, 8.369, 9.909], [3.822, 10.334, 8.982]], "Si": [[6.952, 0.136, 3.448], [4.783, 10.118, 7.715], [4.23, 3.801, 4.223], [9.151, 9.355, 5.374], [5.745, 1.749, 5.774], [4.284, 7.725, 6.364], [1.885, 1.759, 8.784], [0.297, 1.3, 6.178], [2.193, 6.126, 4.745], [4.079, 3.515, 9.832], [3.14, 2.297, 1.775], [8.358, 2.696, 2.285], [8.37, 3.204, 6.883], [4.869, 6.128, 8.76], [0.494, 1.481, 3.233]], "Ta": [[0.268, 7.84, 10.137], [7.422, 6.492, 6.621], [7.846, 9.017, 8.631], [6.862, 5.78, 3.195], [0.717, 8.578, 2.877], [6.154, 8.041, 1.181], [3.064, 9.92, 0.191]]}}, "run_times": ["a learned potential's quench at 7 K/ps in LAMMPS, 4 melts to a run, 4 runs (396 to 400 atoms): 3,525 to 4,287 s each on 4 vCPUs (AMD EPYC, Intel Xeon).", "a learned potential's quench of 6 small cells in LAMMPS (79 atoms): 254 s on 4 vCPUs (AMD EPYC).", "r²SCAN relaxation, 6 runs (76 to 79 atoms): 44 to 79 s each on 16 vCPUs (AMD EPYC, Intel Xeon).", "r²SCAN single point, 6 runs (76 to 79 atoms): 5 to 12 s each on 16 vCPUs (AMD EPYC, Intel Xeon).", "HSE06 single point, 6 runs (76 to 79 atoms): 14 to 29 s each on 16 vCPUs (AMD EPYC, Intel Xeon)."]}